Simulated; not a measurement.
{"material": "P2₁2₁2₁ Ag₂SiO₃(001) on P4/nmm NaMgAs(001)", "family": "junctions of semiconductors and insulators", "design": {"substrate": "NaMgAs", "film": "Ag2SiO3", "fit": 1}, "method": "One abrupt interface between two stoichiometric slabs in vacuum, at 0 K, with the film strained to the substrate. Indices are on the axes of each space group's standard setting. Each crystal was relaxed beforehand in r²SCAN+rVV10 in VASP. The learned potential PET-MAD ranked its faces and endings, and with D3 chose the arrangement, and but for magnetic metals and some other magnets set the film's thinning and inner displacements and each slab's far face, which DFT holds as they are. r²SCAN+rVV10 in our DFT code (PAW, 480 eV, dipole correction) relaxed up to 6 Å on each side of the interface, and the same atoms of each slab alone, for up to three pairs of endings. The values are those of the pair with the highest work of separation less the cost of its two cuts, which is the potential's less what the bare slabs gain in DFT. Band edges are those of the unstrained bulk crystals in HSE06, plus any spin–orbit shift from r²SCAN in VASP, lined up by the atoms' potentials in each slab's middle, and followed to the interface along any field there.", "check_against_measurements": {"summary": "The valence offsets were compared with published measurements on 103 pairs, whatever face was measured, and the conduction offsets on 40, many of them derived from measured gaps. They were 0.91 and 0.93 eV off (root mean square). Half of the valence offsets were within 0.38 eV, but 19 missed by over 1 eV, and the worst by 3.9 eV. Sorted afterwards, those with a face that is said to be made neutral by a partly filled plane, or with a warning of a field, did no better than predicting no change, and those with a gap of over 6 eV were about 1.2 eV off. The work and the dipole are unchecked. About a fifth of the library was added after this comparison: most of its magnets, ordered alloys and semimetals, every crystal of over 24 atoms, and those with Pr, Nd or a noble gas.", "properties": {"valence offset": {"bar": "missed, with a mean error in a change of 0.92 eV, against a bar of 0.35 and 1.76 for predicting no change", "least_change_taken_as_resolved": "0.95 eV"}, "conduction offset": {"bar": "missed, with a mean error in a change of 0.70 eV, against a bar of 0.35 and 1.42 for predicting no change", "least_change_taken_as_resolved": "0.95 eV"}}}, "warnings": ["Nothing tests how far the two crystals would react in time, or whether this interface could be grown. Other faces, endings or oxygen contents can give very different values."], "caution": "Some of these results are doubtful; see the notes after them.", "substrate": {"formula": "NaMgAs", "space_group": "P4/nmm", "lattice_lengths_A": [4.365, 4.365, 7.084], "face": "(001)", "cells_in_the_ending": 1, "outer_planes_before_relaxing": "Na, As at 1.0 Å, Mg₂ at 2.6 Å", "on_the_relaxed_bare_face": "each element's outermost atom lies at a depth of 0.0 Å for Na, 0.9 Å for As and 2.5 Å for Mg", "hse06_gap_eV": 1.76, "r2scan_rvv10_gap_without_spin_orbit_coupling_eV": 1.73, "spin_orbit_coupling_included": true, "bare_ionisation_energy_eV": 3.2, "bare_electron_affinity_eV": 1.44}, "film": {"formula": "Ag2SiO3", "space_group": "P2_12_12_1", "lattice_lengths_A": [4.551, 6.998, 9.953], "face": "(001)", "cells_in_the_ending": 1, "outer_planes_before_relaxing": "Ag, O at 0.7 Å, Ag at 1.6 Å, SiO₂ at 2.3 Å", "on_the_relaxed_bare_face": "each element's outermost atom lies at a depth of 0.0 Å for Ag, 0.4 Å for O and 2.0 Å for Si", "note": "The lattice lengths are the unstrained crystal's, and the bare levels the strained film's.", "hse06_gap_eV": 2.02, "r2scan_rvv10_gap_without_spin_orbit_coupling_eV": 0.99, "spin_orbit_coupling_included": true, "bare_ionisation_energy_eV": 5.9, "bare_electron_affinity_eV": 3.89}, "fit": "3 cells of Ag₂SiO₃(001) on 5 of NaMgAs(001), with [100] along [100], in 95.3 Å² and 270 atoms; the film is strained by +4.0% and −4.1% in the plane and +0.2% along its normal", "values": {"valence_offset_eV": -1.62, "conduction_offset_eV": -1.36, "work_of_separation_J_per_m2": 1.16, "shortest_distance_across_A": 2.13, "interface_dipole_eV": 1.08, "alignment": "staggered (type II), with the lower conduction edge in Ag₂SiO₃ and the higher valence edge in NaMgAs"}, "standard_errors": {"valence_offset_eV": 0.2, "conduction_offset_eV": 0.2, "interface_dipole_eV": 0.2}, "definitions": {"valence_offset_eV": "The film's valence edge less the substrate's.", "conduction_offset_eV": "The film's conduction edge less the substrate's.", "work_of_separation_J_per_m2": "The energy to part the interface into two relaxed slabs, with the film still strained.", "shortest_distance_across_A": "The shortest distance between an atom of the substrate and one of the film.", "interface_dipole_eV": "How far joining raises the film's levels against the substrate's, from where a common vacuum level puts them.", "standard_errors": "Rough allowances for tied endings, a field in a slab, charge in r²SCAN's bands or a semimetal's gap on the k-mesh. They aren't statistical, and leave out the method's own error."}, "search": ["the learned potential PET-MAD, with D3's dispersion, relaxed 32 placings, and has a work of separation of 1.31 J/m² for this one", "NaMgAs ends, before relaxing and in one cell of its face, in Na, As at 1.0 Å, Mg₂ at 2.6 Å", "Ag₂SiO₃ ends, before relaxing and in one cell of its face, in Ag, O at 0.7 Å, Ag at 1.6 Å, SiO₂ at 2.3 Å", "Ag₂SiO₃ is chiral, and the search may have laid it in either hand"], "other_endings": [], "bonding": "shortest distance across 2.13 Å (O–Na, the film's atom first); contacts within 1.17 times their covalent radii and 0.7 Å of both atoms' shortest: O–Na 7.3 per nm² at 2.13–2.62 Å, Ag–As 5.2 per nm² at 2.39–2.72 Å, Ag–Na 4.2 per nm² at 2.80–2.95 Å, Ag–Mg 1.0 per nm² at 2.85 Å", "structure": {"cell_A": [[4.365, 0.0, 0.0], [0.0, 21.827, 0.0], [0.0, 0.0, 60.48]], "symbols": "Na As Mg Mg As Na Na As Mg Mg As Na Na As Mg Mg As Na Na As Mg Mg As Na Na As Mg Mg As Na Na As Mg Mg As Na Na As Mg Mg As Na Na As Mg Mg As Na Na As Mg Mg As Na Na As Mg Mg As Na Na As Mg Mg As Na Na As Mg Mg As Na Na As Mg Mg As Na Na As Mg Mg As Na Na As Mg Mg As Na Ag O Ag Si O O O O Si Ag O Ag Ag O Ag Si O O O O Si Ag O Ag Ag O Ag Si O O O O Si Ag O Ag Ag O Ag Si O O O O Si Ag O Ag Ag O Ag Si O O O O Si Ag O Ag Ag O Ag Si O O O O Si Ag O Ag Ag O Ag Si O O O O Si Ag O Ag Ag O Ag Si O O O O Si Ag O Ag Ag O Ag Si O O O O Si Ag O Ag Ag O Ag Si O O O O Si Ag O Ag Ag O Ag Si O O O O Si Ag O Ag Ag O Ag Si O O O O Si Ag O Ag Ag O Ag Si O O O O Si Ag O Ag Ag O Ag Si O O O O Si Ag O Ag Ag O Ag Si O O O O Si Ag O Ag", "substrate_atoms": 90, "positions_from_the_learned_potential_A": [[4.36, 2.19, 7.5], [2.17, 0.0, 8.42], [4.35, 21.83, 9.98], [2.17, 2.18, 9.98], [4.36, 2.18, 11.51], [2.18, 0.0, 12.52], [0.0, 2.18, 14.43], [2.18, 0.0, 15.48], [0.0, 0.0, 17.02], [2.18, 2.18, 17.02], [0.0, 2.18, 18.56], [2.18, 0.0, 19.61], [0.0, 2.18, 21.51], [2.23, 21.77, 22.43], [0.06, 21.76, 23.98], [2.25, 2.14, 23.91], [0.09, 2.18, 25.25], [1.22, 0.61, 27.48], [4.36, 6.55, 7.5], [2.17, 4.37, 8.42], [4.35, 4.36, 9.98], [2.17, 6.55, 9.98], [4.36, 6.55, 11.51], [2.18, 4.37, 12.52], [0.0, 6.55, 14.43], [2.18, 4.37, 15.48], [0.0, 4.37, 17.02], [2.18, 6.55, 17.02], [0.0, 6.55, 18.56], [2.18, 4.37, 19.61], [0.0, 6.55, 21.51], [2.1, 4.43, 22.49], [4.28, 4.39, 23.98], [2.09, 6.59, 24.04], [4.23, 6.58, 25.54], [1.61, 4.72, 26.75], [4.36, 10.92, 7.5], [2.17, 8.73, 8.42], [4.35, 8.73, 9.98], [2.17, 10.91, 9.98], [4.36, 10.92, 11.51], [2.18, 8.73, 12.52], [0.0, 10.91, 14.43], [2.18, 8.73, 15.48], [0.0, 8.73, 17.02], [2.18, 10.91, 17.02], [0.0, 10.91, 18.56], [2.18, 8.73, 19.61], [0.0, 10.91, 21.51], [2.07, 8.64, 22.42], [4.25, 8.73, 23.94], [2.12, 10.86, 23.97], [4.29, 10.79, 25.37], [1.8, 9.26, 26.99], [4.36, 15.28, 7.5], [2.17, 13.1, 8.42], [4.35, 13.1, 9.98], [2.17, 15.28, 9.98], [4.36, 15.28, 11.51], [2.18, 13.1, 12.52], [0.0, 15.28, 14.43], [2.18, 13.1, 15.48], [0.0, 13.1, 17.02], [2.18, 15.28, 17.02], [0.0, 15.28, 18.56], [2.18, 13.1, 19.61], [0.0, 15.28, 21.51], [2.18, 13.15, 22.53], [0.01, 12.99, 24.08], [2.25, 15.17, 24.24], [0.12, 14.94, 25.9], [2.83, 12.42, 27.27], [4.36, 19.65, 7.5], [2.17, 17.46, 8.42], [4.35, 17.46, 9.98], [2.17, 19.65, 9.98], [4.36, 19.65, 11.51], [2.18, 17.46, 12.52], [0.0, 19.64, 14.43], [2.18, 17.46, 15.48], [0.0, 17.46, 17.02], [2.18, 19.64, 17.02], [0.0, 19.64, 18.56], [2.18, 17.46, 19.61], [0.0, 19.64, 21.51], [2.32, 17.34, 22.8], [0.13, 17.44, 24.47], [2.3, 19.64, 24.16], [0.16, 19.79, 25.62], [2.52, 19.08, 27.42], [0.81, 8.79, 52.98], [3.06, 8.89, 52.57], [2.96, 12.93, 50.45], [2.67, 8.79, 51.01], [1.7, 10.09, 50.67], [1.87, 14.68, 50.73], [4.24, 11.61, 49.51], [3.87, 8.95, 49.89], [0.55, 10.17, 49.52], [0.74, 14.04, 48.96], [1.19, 9.89, 48.04], [2.51, 11.83, 47.79], [2.56, 8.27, 47.42], [3.81, 13.72, 47.2], [4.34, 10.23, 46.25], [0.16, 13.82, 45.75], [1.24, 12.58, 45.63], [0.81, 7.98, 45.5], [2.99, 10.81, 44.7], [3.42, 13.49, 44.57], [2.34, 12.25, 44.45], [2.16, 8.55, 43.97], [1.65, 12.36, 42.98], [0.31, 10.53, 42.88], [0.46, 14.17, 42.34], [3.49, 8.72, 42.24], [2.98, 12.19, 41.25], [2.8, 8.61, 40.77], [1.72, 9.85, 40.65], [2.15, 14.45, 40.52], [4.33, 11.61, 39.71], [3.9, 8.94, 39.59], [0.62, 10.18, 39.46], [0.79, 13.87, 38.98], [1.31, 10.06, 38.0], [2.64, 11.9, 37.88], [2.5, 8.25, 37.37], [3.83, 13.71, 37.24], [4.34, 10.23, 36.27], [0.16, 13.82, 35.78], [1.24, 12.58, 35.65], [0.81, 7.98, 35.53], [2.99, 10.81, 34.73], [3.42, 13.49, 34.6], [2.34, 12.25, 34.47], [2.16, 8.55, 33.99], [1.61, 12.38, 33.04], [0.23, 10.5, 32.85], [0.52, 14.28, 32.24], [3.32, 8.6, 31.95], [2.96, 12.49, 31.36], [2.86, 9.13, 30.47], [1.76, 10.3, 30.77], [1.89, 14.6, 30.3], [0.09, 12.35, 29.88], [4.03, 9.71, 29.52], [0.78, 10.93, 29.53], [0.5, 14.16, 28.45], [1.61, 10.98, 28.21], [3.59, 7.15, 27.84], [0.81, 1.52, 52.98], [3.06, 1.61, 52.57], [2.96, 5.65, 50.45], [2.67, 1.52, 51.01], [1.7, 2.81, 50.67], [1.87, 7.4, 50.73], [4.24, 4.33, 49.51], [3.87, 1.67, 49.89], [0.55, 2.89, 49.52], [0.74, 6.76, 48.96], [1.19, 2.61, 48.04], [2.51, 4.56, 47.79], [2.56, 0.99, 47.42], [3.81, 6.44, 47.2], [4.34, 2.96, 46.25], [0.16, 6.54, 45.75], [1.24, 5.3, 45.63], [0.81, 0.7, 45.5], [2.99, 3.54, 44.7], [3.42, 6.22, 44.57], [2.34, 4.97, 44.45], [2.16, 1.28, 43.97], [1.65, 5.08, 42.98], [0.31, 3.26, 42.88], [0.46, 6.89, 42.34], [3.49, 1.44, 42.24], [2.98, 4.91, 41.25], [2.8, 1.34, 40.77], [1.72, 2.58, 40.65], [2.15, 7.17, 40.52], [4.33, 4.34, 39.71], [3.9, 1.66, 39.59], [0.62, 2.9, 39.46], [0.79, 6.59, 38.98], [1.31, 2.79, 38.0], [2.64, 4.62, 37.88], [2.5, 0.98, 37.37], [3.83, 6.43, 37.24], [4.34, 2.96, 36.27], [0.16, 6.54, 35.78], [1.24, 5.3, 35.65], [0.81, 0.7, 35.53], [2.99, 3.54, 34.73], [3.42, 6.22, 34.6], [2.34, 4.97, 34.47], [2.16, 1.28, 33.99], [1.56, 5.13, 33.06], [0.23, 3.04, 33.03], [0.4, 7.02, 32.46], [3.34, 1.05, 32.08], [3.0, 4.97, 31.52], [2.78, 1.41, 30.61], [1.75, 2.69, 30.93], [2.33, 7.94, 29.48], [0.07, 4.6, 30.05], [3.98, 2.03, 29.66], [0.76, 3.18, 29.7], [1.14, 6.34, 29.81], [1.52, 3.23, 28.32], [3.35, 2.61, 27.32], [0.81, 16.07, 52.98], [3.06, 16.16, 52.57], [2.96, 20.21, 50.45], [2.67, 16.07, 51.01], [1.7, 17.36, 50.67], [1.87, 0.13, 50.73], [4.24, 18.89, 49.51], [3.87, 16.22, 49.89], [0.55, 17.44, 49.52], [0.74, 21.31, 48.96], [1.19, 17.16, 48.04], [2.51, 19.11, 47.79], [2.56, 15.54, 47.42], [3.81, 20.99, 47.2], [4.34, 17.51, 46.25], [0.16, 21.09, 45.75], [1.24, 19.85, 45.63], [0.81, 15.26, 45.5], [2.99, 18.09, 44.7], [3.42, 20.77, 44.57], [2.34, 19.53, 44.45], [2.16, 15.83, 43.97], [1.65, 19.63, 42.98], [0.31, 17.81, 42.88], [0.46, 21.44, 42.34], [3.49, 15.99, 42.24], [2.98, 19.47, 41.25], [2.8, 15.89, 40.77], [1.72, 17.13, 40.65], [2.15, 21.72, 40.52], [4.33, 18.89, 39.71], [3.9, 16.21, 39.59], [0.62, 17.45, 39.46], [0.79, 21.15, 38.98], [1.31, 17.34, 38.0], [2.64, 19.17, 37.88], [2.5, 15.53, 37.37], [3.83, 20.98, 37.24], [4.34, 17.51, 36.27], [0.16, 21.09, 35.78], [1.24, 19.85, 35.65], [0.81, 15.26, 35.53], [2.99, 18.09, 34.73], [3.42, 20.77, 34.6], [2.34, 19.53, 34.47], [2.16, 15.83, 33.99], [1.64, 19.64, 33.02], [0.31, 17.66, 32.96], [0.42, 21.33, 32.44], [3.32, 15.99, 32.16], [2.93, 19.33, 31.33], [2.6, 15.96, 30.7], [1.52, 17.25, 30.72], [2.13, 0.33, 29.63], [4.05, 18.9, 29.58], [3.73, 16.3, 29.55], [0.49, 17.48, 29.42], [0.85, 20.59, 29.73], [1.35, 17.41, 28.1], [2.41, 15.8, 27.02]], "relaxed_positions_A": [[4.36, 2.19, 7.5], [2.17, 0.0, 8.42], [4.35, 21.83, 9.98], [2.17, 2.18, 9.98], [4.36, 2.18, 11.51], [2.18, 0.0, 12.52], [0.0, 2.18, 14.43], [2.18, 0.0, 15.48], [0.0, 0.0, 17.02], [2.18, 2.18, 17.02], [0.0, 2.18, 18.56], [2.18, 0.0, 19.61], [0.0, 2.18, 21.51], [2.28, 21.77, 22.47], [0.11, 21.77, 24.01], [2.31, 2.15, 23.94], [0.18, 2.19, 25.31], [1.15, 0.48, 27.48], [4.36, 6.55, 7.5], [2.17, 4.37, 8.42], [4.35, 4.36, 9.98], [2.17, 6.55, 9.98], [4.36, 6.55, 11.51], [2.18, 4.37, 12.52], [0.0, 6.55, 14.43], [2.18, 4.37, 15.48], [0.0, 4.37, 17.02], [2.18, 6.55, 17.02], [0.0, 6.55, 18.56], [2.18, 4.37, 19.61], [0.0, 6.55, 21.51], [2.13, 4.45, 22.53], [4.3, 4.4, 24.04], [2.07, 6.61, 24.08], [4.21, 6.6, 25.6], [1.64, 4.83, 26.82], [4.36, 10.92, 7.5], [2.17, 8.73, 8.42], [4.35, 8.73, 9.98], [2.17, 10.91, 9.98], [4.36, 10.92, 11.51], [2.18, 8.73, 12.52], [0.0, 10.91, 14.43], [2.18, 8.73, 15.48], [0.0, 8.73, 17.02], [2.18, 10.91, 17.02], [0.0, 10.91, 18.56], [2.18, 8.73, 19.61], [0.0, 10.91, 21.51], [2.05, 8.65, 22.45], [4.23, 8.74, 23.96], [2.08, 10.9, 23.99], [4.24, 10.81, 25.39], [1.83, 9.32, 26.9], [4.36, 15.28, 7.5], [2.17, 13.1, 8.42], [4.35, 13.1, 9.98], [2.17, 15.28, 9.98], [4.36, 15.28, 11.51], [2.18, 13.1, 12.52], [0.0, 15.28, 14.43], [2.18, 13.1, 15.48], [0.0, 13.1, 17.02], [2.18, 15.28, 17.02], [0.0, 15.28, 18.56], [2.18, 13.1, 19.61], [0.0, 15.28, 21.51], [2.15, 13.17, 22.54], [-0.03, 13.01, 24.1], [2.24, 15.2, 24.24], [0.11, 14.95, 25.94], [3.18, 12.29, 27.6], [4.36, 19.65, 7.5], [2.17, 17.46, 8.42], [4.35, 17.46, 9.98], [2.17, 19.65, 9.98], [4.36, 19.65, 11.51], [2.18, 17.46, 12.52], [0.0, 19.64, 14.43], [2.18, 17.46, 15.48], [0.0, 17.46, 17.02], [2.18, 19.64, 17.02], [0.0, 19.64, 18.56], [2.18, 17.46, 19.61], [0.0, 19.64, 21.51], [2.33, 17.41, 22.84], [0.14, 17.47, 24.54], [2.34, 19.68, 24.26], [0.21, 19.84, 25.73], [2.72, 19.01, 27.64], [0.77, 8.81, 53.01], [3.02, 8.91, 52.6], [2.92, 12.95, 50.48], [2.63, 8.82, 51.04], [1.66, 10.11, 50.71], [1.83, 14.7, 50.77], [4.2, 11.63, 49.55], [3.83, 8.97, 49.92], [0.51, 10.19, 49.55], [0.7, 14.06, 48.99], [1.15, 9.91, 48.07], [2.47, 11.86, 47.82], [2.51, 8.29, 47.45], [3.77, 13.74, 47.24], [4.3, 10.25, 46.28], [0.12, 13.84, 45.79], [1.2, 12.6, 45.66], [0.77, 8.0, 45.54], [2.95, 10.84, 44.74], [3.38, 13.51, 44.61], [2.3, 12.27, 44.48], [2.12, 8.58, 44.0], [1.61, 12.38, 43.02], [0.27, 10.55, 42.91], [0.42, 14.19, 42.38], [3.45, 8.74, 42.27], [2.94, 12.21, 41.29], [2.76, 8.63, 40.8], [1.68, 9.88, 40.68], [2.11, 14.47, 40.55], [4.29, 11.63, 39.74], [3.86, 8.96, 39.62], [0.58, 10.2, 39.5], [0.75, 13.89, 39.01], [1.27, 10.09, 38.03], [2.6, 11.92, 37.91], [2.46, 8.27, 37.4], [3.79, 13.73, 37.28], [4.3, 10.25, 36.3], [0.12, 13.84, 35.81], [1.2, 12.6, 35.69], [0.77, 8.0, 35.56], [2.95, 10.84, 34.76], [3.38, 13.51, 34.63], [2.3, 12.27, 34.51], [2.12, 8.58, 34.03], [1.58, 12.37, 33.07], [0.2, 10.55, 32.86], [0.47, 14.26, 32.3], [3.36, 8.67, 32.04], [2.94, 12.48, 31.35], [2.87, 9.11, 30.53], [1.76, 10.29, 30.8], [1.89, 14.58, 30.41], [0.09, 12.32, 29.88], [4.03, 9.69, 29.56], [0.78, 10.91, 29.56], [0.68, 14.25, 28.48], [1.6, 10.97, 28.22], [3.58, 7.19, 27.92], [0.77, 1.54, 53.01], [3.02, 1.63, 52.6], [2.92, 5.68, 50.48], [2.63, 1.54, 51.04], [1.66, 2.83, 50.71], [1.83, 7.43, 50.77], [4.2, 4.36, 49.55], [3.83, 1.69, 49.92], [0.51, 2.92, 49.55], [0.7, 6.78, 48.99], [1.15, 2.63, 48.07], [2.47, 4.58, 47.82], [2.51, 1.01, 47.45], [3.77, 6.46, 47.24], [4.3, 2.98, 46.28], [0.12, 6.56, 45.79], [1.2, 5.32, 45.66], [0.77, 0.73, 45.54], [2.95, 3.56, 44.74], [3.38, 6.24, 44.61], [2.3, 5.0, 44.48], [2.12, 1.3, 44.0], [1.61, 5.1, 43.02], [0.27, 3.28, 42.91], [0.42, 6.91, 42.38], [3.45, 1.46, 42.27], [2.94, 4.94, 41.29], [2.76, 1.36, 40.8], [1.68, 2.6, 40.68], [2.11, 7.2, 40.55], [4.29, 4.36, 39.74], [3.86, 1.68, 39.62], [0.58, 2.92, 39.5], [0.75, 6.62, 39.01], [1.27, 2.81, 38.03], [2.6, 4.64, 37.91], [2.46, 1.0, 37.4], [3.79, 6.45, 37.28], [4.3, 2.98, 36.3], [0.12, 6.56, 35.81], [1.2, 5.32, 35.69], [0.77, 0.73, 35.56], [2.95, 3.56, 34.76], [3.38, 6.24, 34.63], [2.3, 5.0, 34.51], [2.12, 1.3, 34.03], [1.52, 5.13, 33.08], [0.2, 3.08, 33.02], [0.35, 7.01, 32.49], [3.35, 1.13, 32.13], [2.94, 4.94, 31.53], [2.77, 1.43, 30.64], [1.72, 2.68, 30.93], [2.35, 7.89, 29.6], [0.01, 4.59, 30.07], [3.95, 2.01, 29.66], [0.72, 3.18, 29.7], [1.1, 6.32, 29.85], [1.51, 3.27, 28.34], [3.2, 2.54, 27.25], [0.77, 16.09, 53.01], [3.02, 16.18, 52.6], [2.92, 20.23, 50.48], [2.63, 16.09, 51.04], [1.66, 17.38, 50.71], [1.83, 0.15, 50.77], [4.2, 18.91, 49.55], [3.83, 16.24, 49.92], [0.51, 17.47, 49.55], [0.7, 21.33, 48.99], [1.15, 17.18, 48.07], [2.47, 19.13, 47.82], [2.51, 15.56, 47.45], [3.77, 21.01, 47.24], [4.3, 17.53, 46.28], [0.12, 21.11, 45.79], [1.2, 19.88, 45.66], [0.77, 15.28, 45.54], [2.95, 18.11, 44.74], [3.38, 20.79, 44.61], [2.3, 19.55, 44.48], [2.12, 15.85, 44.0], [1.61, 19.65, 43.02], [0.27, 17.83, 42.91], [0.42, 21.46, 42.38], [3.45, 16.02, 42.27], [2.94, 19.49, 41.29], [2.76, 15.91, 40.8], [1.68, 17.15, 40.68], [2.11, 21.75, 40.55], [4.29, 18.91, 39.74], [3.86, 16.23, 39.62], [0.58, 17.47, 39.5], [0.75, 21.17, 39.01], [1.27, 17.36, 38.03], [2.6, 19.19, 37.91], [2.46, 15.55, 37.4], [3.79, 21.0, 37.28], [4.3, 17.53, 36.3], [0.12, 21.11, 35.81], [1.2, 19.88, 35.69], [0.77, 15.28, 35.56], [2.95, 18.11, 34.76], [3.38, 20.79, 34.63], [2.3, 19.55, 34.51], [2.12, 15.85, 34.03], [1.59, 19.64, 33.05], [0.28, 17.69, 32.98], [0.38, 21.37, 32.49], [3.32, 16.01, 32.23], [2.9, 19.32, 31.38], [2.61, 15.95, 30.77], [1.52, 17.23, 30.74], [2.14, 0.27, 29.74], [4.04, 18.87, 29.65], [3.72, 16.28, 29.61], [0.49, 17.45, 29.46], [0.83, 20.56, 29.83], [1.28, 17.44, 28.1], [2.43, 15.9, 27.0]], "largest_force_eV_per_A": 0.078}, "notes_on_the_results": {"warnings": ["In r²SCAN's narrower gaps the two crystals' bands overlap, so charge that passes between them may make the offsets too small.", "The joined cell has rearranged, moving an atom of Na in NaMgAs by 1.9 Å and an atom of Ag in Ag₂SiO₃ by 1.7 Å, and another search could end elsewhere.", "The crystals have begun to react or mix, and the values include that. These atoms have lost at least half of their shortest bonds to their own crystal, and are bonded to the other: 2 Na of NaMgAs (from As to O) and 1 Na of NaMgAs (from Mg to O).", "Alone, the slab of Ag₂SiO₃ has rearranged, moving an atom of Ag by 1.8 Å. Its bare levels are that slab's, and the work is measured against it."]}, "run_times": ["structure search with the learned potential PET-MAD and D3 (270 atoms): 850 s on 16 vCPUs (AMD EPYC).", "r²SCAN+rVV10 potentials and edges of a bulk crystal in our DFT code, 2 runs (6 to 24 atoms): 4 to 16 s each on 16 vCPUs (AMD EPYC).", "HSE06 band edges of a bulk crystal in our DFT code (6 atoms): 12 s on 16 vCPUs (AMD EPYC).", "HSE06 band edges of a bulk crystal in our DFT code (24 atoms): 9 s on 60 vCPUs (AMD EPYC).", "r²SCAN+rVV10 relaxation of a slab in our DFT code, 3 runs (90 to 270 atoms): 95 to 1,947 s each on 16 vCPUs (AMD EPYC, Intel Xeon).", "r²SCAN+rVV10 single point of a slab in our DFT code (270 atoms): 554 s on 60 vCPUs (Intel Xeon).", "r²SCAN+rVV10 single point of a slab in our DFT code, 2 runs (90 to 180 atoms): 49 to 470 s each on 16 vCPUs (AMD EPYC, Intel Xeon)."]}